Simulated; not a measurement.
{"material": "I4₁md TaP(001) on Pmc2₁ ScAlN₂(010) [wurtzite (10-10)]", "family": "metals on semiconductors and insulators", "design": {"substrate": "ScAlN2", "film": "TaP", "fit": 1}, "method": "One abrupt interface between two stoichiometric slabs in vacuum, at 0 K, with the film strained to the substrate. The bulk runs that line the slabs up are on that build too, but HSE06's edges are from an earlier one, and keep the places that they have there against the middle of r²SCAN+rVV10's gap. Indices are on the axes of each space group's standard setting. Each crystal was relaxed beforehand in r²SCAN+rVV10 in VASP. The learned potential PET-MAD ranked its faces and endings, and with D3 chose the arrangement, and but for magnetic metals and some other magnets set the film's thinning and inner displacements and each slab's far face, which DFT holds as they are. On earlier builds of our DFT code (PAW, 480 eV, dipole correction), r²SCAN+rVV10 first relaxed up to 6 Å on each side of the interface, and the same atoms of each slab alone, for up to three pairs of endings. The reported pair is the one that then had the highest work of separation less the cost of its two cuts, which is the potential's less what the bare slabs gain in DFT. The (001) of TaP is cut with its metal outermost. Wherever its bare slab's outer plane isn't yet wholly of P, the method starts that slab again with its outer bilayer slid and turned over, so that each Ta lies over an atom of P in the next bilayer, and each P over one of Ta. The film is then joined to the substrate again. PET-MAD, with D3, tries 48 placings of the two relaxed slabs as rigid bodies, and r²SCAN+rVV10 relaxes the best. That cell ends 0.27 J/m² below the first, so it's reported, and its positions from the learned potential are that placing's. In the reported joined cell, TaP's outer plane is wholly of P. The other bare slab is the search's own, and may not be its lowest. Band edges are those of the unstrained bulk crystals in HSE06, plus any spin–orbit shift, lined up by the atoms' potentials in each slab's middle, and followed to the interface along any field there.", "check_against_measurements": {"summary": "The barriers were compared with published measurements on 249 pairs, whatever face was measured and with a pair's two barriers related by its measured gap, and were 0.45 eV off for electrons and 0.53 for holes (root mean square), with the largest misses on wide gaps. Their differences between two substrates under one metal beat predicting none, though for electrons only narrowly without the gaps of over 5 eV, but those between two metals on one substrate didn't: they were 0.44 eV off against 0.38, though 70% of those measured at 0.2 eV or more had the right sign. The works were compared with those of 62 pairs, mostly from liquid drops on ceramics or glass and then raised by 28% (the median by which the solid metals' calculated surface energies exceed their liquids' measured surface tensions), and were 0.76 J/m² too high on average, most of all on nitrides, SiC and diamond, and their differences were worse than predicting none (1.04 against 0.54 J/m²). The dipole is unchecked. Where two metals' barriers were calculated to differ by 0.65 eV or more, the measured difference was typically a third of that, so a ranking of metals is the calculation's, and may not hold in real contacts. The 25 electron barriers that were calculated at 0.6 eV or less, with 1.5 eV or more for holes, were 0.5 eV too low on average. About a fifth of the library was added after this comparison: most of its magnets, ordered alloys and semimetals, every crystal of over 24 atoms, and those with Pr, Nd or a noble gas. Eleven electron barriers with those metals, seven of them Cr's, were then 0.77 eV off, or 0.43 without Cr on BN, which was 2.2 eV too low. Three more were stopped unfinished.", "properties": {"electron barrier": {"bar": "missed, with an error in a change of substrate of 0.63 eV, against a bar of 0.40 and 1.31 for predicting no change", "least_change_taken_as_resolved": "0.65 eV"}, "hole barrier": {"bar": "missed, with an error in a change of substrate of 0.80 eV, against a bar of 0.40 and 1.71 for predicting no change", "least_change_taken_as_resolved": "0.8 eV"}}, "failed": {"a barrier's change between two metals on one substrate": "an error of 0.44 eV, against a bar of 0.40 and 0.38 for predicting no change", "work of separation": "an error in a change of 1.04 J/m², against a bar of 0.45 and 0.54 for predicting no change"}}, "known_limit": "Against measurements of liquid metals on crystals with a gap, this method's works of separation did worse than predicting no change. They are those of ideal, clean faces, and can be many times the measured ones, above all on diamond, SiC and nitrides.", "warnings": ["Under this face, ScAlN₂'s ordered cell has planes with unlike shares of Sc and Al, where a random alloy's are alike. So its bare levels and the values belong to this ordering and ending, and needn't be the alloy's.", "ScAlN₂ is a small ordered cell, which stands for a crystal whose mixed atoms are usually disordered. Its gap and band edges may differ from a random one's by a few tenths of an eV.", "Nothing tests how far the two crystals would react in time, or whether this interface could be grown. Other faces, endings or oxygen contents can give very different values."], "caution": "Some of these results are doubtful; see the notes after them.", "substrate": {"formula": "ScAlN2", "space_group": "Pmc2_1", "lattice_lengths_A": [3.322, 5.916, 4.934], "face": "(010)", "cells_in_the_ending": 1, "outer_planes_before_relaxing": "ScN, AlN at 1.0 Å, AlN at 2.8 Å", "on_the_relaxed_bare_face": "each element's outermost atom lies at a depth of 0.0 Å for Sc, 0.0 Å for N and 0.9 Å for Al", "hse06_gap_eV": 4.21, "r2scan_rvv10_gap_without_spin_orbit_coupling_eV": 3.37, "spin_orbit_coupling_included": false, "bare_ionisation_energy_eV": 4.51, "bare_electron_affinity_eV": 0.3}, "film": {"formula": "TaP", "space_group": "I4_1md", "lattice_lengths_A": [3.318, 3.318, 11.35], "face": "(001)", "cells_in_the_ending": 1, "outer_planes_before_relaxing": "Ta, P at 0.9 Å, Ta at 2.8 Å", "on_the_relaxed_bare_face": "each element's outermost atom lies at a depth of 0.0 Å for P and 0.9 Å for Ta", "note": "The lattice lengths are the unstrained crystal's, and the bare levels the strained film's.", "bare_work_function_eV": 4.44}, "fit": "3 cells of TaP(001) on 2 of ScAlN₂(010), in 32.8 Å² and 94 atoms; the film is strained by +0.1% and −0.9% in the plane and +0.5% along its normal", "values": {"electron_barrier_eV": 2.52, "hole_barrier_eV": 1.69, "work_of_separation_J_per_m2": 1.51, "shortest_distance_across_A": 2.66, "interface_dipole_eV": 1.61}, "standard_errors": {}, "definitions": {"electron_barrier_eV": "The substrate's conduction edge less the Fermi level.", "hole_barrier_eV": "The Fermi level less the substrate's valence edge.", "work_of_separation_J_per_m2": "The energy to part the interface into two relaxed slabs, with the film still strained.", "shortest_distance_across_A": "The shortest distance between an atom of the substrate and one of the film.", "interface_dipole_eV": "How far joining raises the film's levels against the substrate's, from where a common vacuum level puts them."}, "search": ["the learned potential PET-MAD, with D3's dispersion, relaxed 32 placings, and has a work of separation of 3.08 J/m² for the first joined cell, against its own bare slabs", "ScAlN₂ ends, before relaxing and in one cell of its face, in ScN, AlN at 1.0 Å, AlN at 2.8 Å", "TaP ends, before relaxing and in one cell of its face, in Ta, P at 0.9 Å, Ta at 2.8 Å", "ScAlN₂'s indices are on its ordered cell's axes, and its (010) is the (10-10) face of its parent wurtzite"], "other_endings": [], "bonding": "shortest distance across 2.66 Å (Ta–N, the film's atom first); contacts within 1.17 times their covalent radii and 0.7 Å of both atoms' shortest: Ta–N 3.1 per nm² at 2.66 Å, P–Sc 18.3 per nm² at 2.72–3.22 Å, Ta–Sc 9.2 per nm² at 3.10–3.41 Å", "structure": {"cell_A": [[3.322, 0.0, 0.0], [0.0, 9.868, 0.0], [0.0, 0.0, 50.4]], "symbols": "Sc N Al N N Al N Sc Sc N Al N N Al N Sc Sc N Al N N Al N Sc Sc N Al N N Al N Sc Sc N Al N N Al N Sc Sc N Al N N Al N Sc Sc N Al N N Al N Sc Sc N Al N N Al N Sc P Ta P Ta P Ta P Ta P Ta P Ta P Ta P Ta P Ta P Ta P Ta P Ta P Ta P Ta P Ta", "substrate_atoms": 64, "positions_from_the_learned_potential_A": [[3.32, 9.84, 7.22], [3.32, 2.86, 7.25], [1.65, 2.43, 8.08], [1.65, 0.51, 8.23], [1.66, 2.97, 9.9], [1.66, 4.84, 10.02], [3.32, 0.31, 10.92], [3.32, 2.47, 10.97], [0.0, 0.0, 13.04], [0.0, 2.77, 13.09], [1.66, 2.38, 14.02], [1.66, 0.5, 14.13], [1.66, 2.96, 15.79], [1.66, 4.84, 15.91], [0.0, 0.31, 16.83], [0.0, 2.47, 16.88], [0.0, 0.0, 18.96], [0.0, 2.77, 19.0], [1.66, 2.38, 19.93], [1.66, 0.5, 20.05], [1.66, 2.96, 21.7], [1.66, 4.84, 21.82], [0.0, 0.31, 22.75], [0.0, 2.47, 22.8], [0.0, 0.0, 24.87], [0.0, 2.78, 24.91], [1.66, 2.37, 25.82], [1.66, 0.5, 25.94], [1.66, 2.97, 27.62], [1.66, 4.89, 27.75], [0.0, 0.4, 28.59], [0.0, 2.44, 28.63], [3.32, 4.9, 7.22], [3.32, 7.8, 7.25], [1.65, 7.37, 8.08], [1.65, 5.45, 8.23], [1.66, 7.9, 9.9], [1.66, 9.78, 10.02], [3.32, 5.24, 10.92], [3.32, 7.41, 10.97], [0.0, 4.94, 13.04], [0.0, 7.71, 13.09], [1.66, 7.31, 14.02], [1.66, 5.43, 14.13], [1.66, 7.9, 15.79], [1.66, 9.78, 15.91], [0.0, 5.24, 16.83], [0.0, 7.4, 16.88], [0.0, 4.94, 18.96], [0.0, 7.71, 19.0], [1.66, 7.31, 19.93], [1.66, 5.43, 20.05], [1.66, 7.9, 21.7], [1.66, 9.78, 21.82], [0.0, 5.24, 22.75], [0.0, 7.4, 22.8], [0.0, 4.94, 24.87], [0.0, 7.71, 24.91], [1.66, 7.3, 25.82], [1.66, 5.43, 25.94], [1.66, 7.9, 27.62], [1.66, 9.83, 27.75], [0.0, 5.33, 28.59], [0.0, 7.37, 28.63], [0.02, 9.25, 43.18], [1.68, 1.02, 42.25], [1.68, 9.25, 40.31], [0.02, 1.03, 39.33], [1.67, 1.04, 37.46], [0.01, 9.26, 36.51], [0.01, 1.04, 34.63], [1.67, 9.26, 33.74], [1.68, 2.68, 31.01], [0.01, 4.33, 31.93], [0.02, 5.96, 43.18], [1.68, 7.6, 42.25], [1.68, 5.96, 40.31], [0.02, 7.61, 39.33], [1.67, 7.62, 37.46], [0.01, 5.97, 36.51], [0.01, 7.62, 34.63], [1.68, 5.97, 33.74], [1.68, 5.97, 31.01], [0.01, 7.62, 31.93], [0.02, 2.67, 43.18], [1.68, 4.31, 42.25], [1.68, 2.67, 40.31], [0.02, 4.32, 39.33], [1.67, 4.33, 37.46], [0.01, 2.68, 36.51], [0.01, 4.33, 34.63], [1.68, 2.68, 33.74], [1.68, 9.26, 31.01], [0.01, 1.04, 31.93]], "relaxed_positions_A": [[3.32, 9.84, 7.22], [3.32, 2.86, 7.25], [1.65, 2.43, 8.08], [1.65, 0.51, 8.23], [1.66, 2.97, 9.9], [1.66, 4.84, 10.02], [3.32, 0.31, 10.92], [3.32, 2.47, 10.97], [0.0, 0.0, 13.04], [0.0, 2.77, 13.09], [1.66, 2.38, 14.02], [1.66, 0.5, 14.13], [1.66, 2.96, 15.79], [1.66, 4.84, 15.91], [0.0, 0.31, 16.83], [0.0, 2.47, 16.88], [0.0, 0.0, 18.96], [0.0, 2.77, 19.0], [1.66, 2.38, 19.93], [1.66, 0.5, 20.05], [1.66, 2.96, 21.7], [1.66, 4.84, 21.82], [0.0, 0.31, 22.75], [0.0, 2.47, 22.8], [0.0, -0.01, 24.88], [0.0, 2.76, 24.88], [1.66, 2.32, 25.77], [1.66, 0.45, 26.0], [1.66, 2.97, 27.47], [1.66, 4.81, 27.68], [0.0, 0.53, 28.73], [0.0, 2.63, 28.57], [3.32, 4.9, 7.22], [3.32, 7.8, 7.25], [1.65, 7.37, 8.08], [1.65, 5.45, 8.23], [1.66, 7.9, 9.9], [1.66, 9.78, 10.02], [3.32, 5.24, 10.92], [3.32, 7.41, 10.97], [0.0, 4.94, 13.04], [0.0, 7.71, 13.09], [1.66, 7.31, 14.02], [1.66, 5.43, 14.13], [1.66, 7.9, 15.79], [1.66, 9.78, 15.91], [0.0, 5.24, 16.83], [0.0, 7.4, 16.88], [0.0, 4.94, 18.96], [0.0, 7.71, 19.0], [1.66, 7.31, 19.93], [1.66, 5.43, 20.05], [1.66, 7.9, 21.7], [1.66, 9.78, 21.82], [0.0, 5.24, 22.75], [0.0, 7.4, 22.8], [0.0, 4.95, 24.87], [0.0, 7.73, 24.93], [1.66, 7.36, 25.87], [1.66, 5.48, 25.94], [1.66, 7.91, 27.68], [1.66, 9.85, 27.86], [0.0, 5.09, 28.6], [0.0, 7.25, 28.71], [0.01, 9.29, 42.87], [1.67, 1.07, 41.94], [1.67, 9.29, 40.0], [0.01, 1.07, 39.02], [1.66, 1.08, 37.15], [0.0, 9.3, 36.2], [0.0, 1.11, 34.3], [1.66, 9.35, 33.45], [1.66, 2.73, 30.73], [0.0, 4.46, 31.44], [0.01, 6.0, 42.87], [1.67, 7.65, 41.94], [1.67, 6.0, 40.0], [0.01, 7.65, 39.02], [1.66, 7.66, 37.15], [0.0, 6.02, 36.2], [0.0, 7.67, 34.35], [1.66, 5.98, 33.46], [1.66, 6.17, 30.77], [0.0, 7.67, 31.78], [0.01, 2.71, 42.87], [1.67, 4.36, 41.94], [1.67, 2.72, 40.0], [0.01, 4.36, 39.02], [1.66, 4.37, 37.15], [0.0, 2.73, 36.2], [0.0, 4.34, 34.3], [1.66, 2.73, 33.34], [1.66, 9.12, 30.74], [0.0, 0.97, 31.35]], "largest_force_eV_per_A": 0.058}, "notes_on_the_results": {"warnings": ["TaP has few states at its Fermi level, which its faces, strain or doping can therefore move, and it's calculated without spin–orbit coupling.", "The joined cell has rearranged, moving an atom of Ta in TaP by 2.1 Å, and another search could end elsewhere.", "Alone, the slab of TaP has rearranged, moving an atom of Ta by 2.0 Å, much as in the joined cell. Its bare levels are that slab's, and the work is measured against it.", "The new slab is one more start, and not a search of the face's reconstructions, and the second joined cell is one more placing. A lower joined cell would have a higher work, and could have another line-up and dipole. The comparison with measurements had each search's own bare slabs and joined cell, so it doesn't test a work that is found this way."]}, "run_times": ["structure search with the learned potential PET-MAD and D3 (94 atoms): 115 s on 16 vCPUs (AMD EPYC).", "r²SCAN+rVV10 potentials and edges of a bulk crystal in our DFT code (8 atoms): 4 s on 16 vCPUs (AMD EPYC).", "HSE06 band edges of a bulk crystal in our DFT code (8 atoms): 5 s on 16 vCPUs (AMD EPYC).", "r²SCAN+rVV10 relaxation of a slab in our DFT code, 3 runs (30 to 94 atoms): 31 to 275 s each on 16 vCPUs (AMD EPYC).", "r²SCAN+rVV10 single point of a slab in our DFT code (94 atoms): 302 s on 60 vCPUs (Intel Xeon).", "r²SCAN+rVV10 single point of a slab in our DFT code, 2 runs (30 to 64 atoms): 61 to 88 s each on 16 vCPUs (AMD EPYC).", "r²SCAN+rVV10 single point of a slab in our DFT code, 2 runs (94 atoms): 232 to 233 s each on 32 vCPUs (AMD EPYC).", "r²SCAN+rVV10 single point of a slab in our DFT code, 3 runs (30 to 64 atoms): 69 to 261 s each on 16 vCPUs (AMD EPYC, Intel Xeon).", "potentials and band edges of a bulk crystal in our DFT code, in r²SCAN+rVV10 (8 atoms): 5 s on 16 vCPUs (AMD EPYC).", "r²SCAN+rVV10 relaxation of a slab in our DFT code (30 atoms): 70 s on 8 vCPUs (AMD EPYC).", "search of a film's placings with the learned potential PET-MAD and D3 (94 atoms): 37 s on 16 vCPUs (Intel Xeon).", "r²SCAN+rVV10 relaxation of a slab in our DFT code (94 atoms): 379 s on 16 vCPUs (AMD EPYC).", "HSE06 band edges of ScAlN₂, at listed points and over the zone, in our DFT code (8 atoms): 7 s on 16 vCPUs (Intel Xeon)."]}